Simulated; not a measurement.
{"material": "R-3m Bi₂Te₂Se(0001) on Fm-3m SrSe(100)", "family": "junctions of semiconductors and insulators", "design": {"substrate": "SrSe", "film": "Bi2Te2Se", "fit": 1}, "method": "One abrupt interface between two stoichiometric slabs in vacuum, at 0 K, with the film strained to the substrate. Indices are on the axes of each space group's standard setting. Each crystal was relaxed beforehand in r²SCAN+rVV10 in VASP. The learned potential PET-MAD ranked its faces and endings, and with D3 chose the arrangement, and but for magnetic metals and some other magnets set the film's thinning and inner displacements and each slab's far face, which DFT holds as they are. r²SCAN+rVV10 in our DFT code (PAW, 480 eV, dipole correction) relaxed up to 6 Å on each side of the interface, and the same atoms of each slab alone, for up to three pairs of endings. The values are those of the pair with the highest work of separation less the cost of its two cuts, which is the potential's less what the bare slabs gain in DFT. Band edges are those of the unstrained bulk crystals in HSE06, plus any spin–orbit shift, lined up by the atoms' potentials in each slab's middle, and followed to the interface along any field there. The spin–orbit shifts of Bi₂Te₂Se are HSE06's own, on that build. They're how far the whole zone's edges move, against the mean potential, when the coupling is turned on. The spin–orbit shifts of SrSe are from r²SCAN in VASP.", "check_against_measurements": {"summary": "The valence offsets were compared with published measurements on 103 pairs, whatever face was measured, and the conduction offsets on 40, many of them derived from measured gaps. They were 0.91 and 0.93 eV off (root mean square). Half of the valence offsets were within 0.38 eV, but 19 missed by over 1 eV, and the worst by 3.9 eV. Sorted afterwards, those with a face that is said to be made neutral by a partly filled plane, or with a warning of a field, did no better than predicting no change, and those with a gap of over 6 eV were about 1.2 eV off. The work and the dipole are unchecked. About a fifth of the library was added after this comparison: most of its magnets, ordered alloys and semimetals, every crystal of over 24 atoms, and those with Pr, Nd or a noble gas.", "properties": {"valence offset": {"bar": "missed, with a mean error in a change of 0.92 eV, against a bar of 0.35 and 1.76 for predicting no change", "least_change_taken_as_resolved": "0.95 eV"}, "conduction offset": {"bar": "missed, with a mean error in a change of 0.70 eV, against a bar of 0.35 and 1.42 for predicting no change", "least_change_taken_as_resolved": "0.95 eV"}}}, "known_limit": "Our DFT code often warns that a k-mesh, which is shifted off Γ, lacks the crystal's symmetry. For 107 bulk crystals with that warning, the HSE06 gaps were within 0.1 eV of VASP's. Its effect on the slabs is untested.", "warnings": ["Nothing tests how far the two crystals would react in time, or whether this interface could be grown. Other faces, endings or oxygen contents can give very different values."], "caution": "Some of these results are doubtful; see the notes after them.", "substrate": {"formula": "SrSe", "space_group": "Fm-3m", "lattice_lengths_A": [6.251, 6.251, 6.251], "face": "(100)", "cells_in_the_ending": 1, "outer_planes_before_relaxing": "SrSe, SrSe at 3.1 Å", "on_the_relaxed_bare_face": "each element's outermost atom lies at a depth of 0.0 Å for Se and 0.1 Å for Sr", "hse06_gap_eV": 2.94, "r2scan_rvv10_gap_without_spin_orbit_coupling_eV": 2.6, "spin_orbit_coupling_included": true, "bare_ionisation_energy_eV": 4.91, "bare_electron_affinity_eV": 1.97}, "film": {"formula": "Bi2Te2Se", "space_group": "R-3m", "lattice_lengths_A": [4.306, 4.306, 30.945], "face": "(0001)", "cells_in_the_ending": 1, "outer_planes_before_relaxing": "Te, Bi at 1.8 Å", "on_the_relaxed_bare_face": "each element's outermost atom lies at a depth of 0.0 Å for Te, 1.7 Å for Bi and 3.6 Å for Se", "note": "The lattice lengths are the unstrained crystal's, and the bare levels the strained film's.", "hse06_gap_eV": 0.24, "r2scan_rvv10_gap_without_spin_orbit_coupling_eV": 0.54, "spin_orbit_coupling_included": true, "bare_ionisation_energy_eV": 5.43, "bare_electron_affinity_eV": 5.19}, "fit": "6 cells of Bi₂Te₂Se(0001) on 5 of SrSe(100), with [1-210] along [011], in 97.7 Å² and 150 atoms; the film is strained by +2.6% and −1.2% in the plane and +0.3% along its normal", "values": {"valence_offset_eV": -0.27, "conduction_offset_eV": -2.97, "work_of_separation_J_per_m2": 0.3, "shortest_distance_across_A": 3.56, "interface_dipole_eV": 0.25, "alignment": "a broken gap (type III), with the lower conduction edge in Bi₂Te₂Se and the higher valence edge in SrSe"}, "standard_errors": {}, "definitions": {"valence_offset_eV": "The film's valence edge less the substrate's.", "conduction_offset_eV": "The film's conduction edge less the substrate's.", "work_of_separation_J_per_m2": "The energy to part the interface into two relaxed slabs, with the film still strained.", "shortest_distance_across_A": "The shortest distance between an atom of the substrate and one of the film.", "interface_dipole_eV": "How far joining raises the film's levels against the substrate's, from where a common vacuum level puts them."}, "search": ["the learned potential PET-MAD, with D3's dispersion, relaxed 32 placings, and has a work of separation of 0.39 J/m² for this one", "SrSe ends, before relaxing and in one cell of its face, in SrSe, SrSe at 3.1 Å", "Bi₂Te₂Se ends, before relaxing and in one cell of its face, in Te, Bi at 1.8 Å"], "other_endings": [], "bonding": "shortest distance across 3.56 Å (Te–Sr, the film's atom first); contacts within 1.17 times their covalent radii and 0.7 Å of both atoms' shortest: Te–Sr 5.1 per nm² at 3.56–3.81 Å", "structure": {"cell_A": [[4.42, 0.0, 0.0], [0.0, 22.101, 0.0], [0.0, 0.0, 60.48]], "symbols": "Sr Se Sr Se Sr Se Sr Se Sr Se Sr Se Sr Se Sr Se Sr Se Sr Se Sr Se Sr Se Sr Se Sr Se Sr Se Sr Se Sr Se Sr Se Sr Se Sr Se Sr Se Sr Se Sr Se Sr Se Sr Se Sr Se Sr Se Sr Se Sr Se Sr Se Te Bi Se Bi Te Te Bi Se Bi Te Te Bi Se Bi Te Te Bi Se Bi Te Te Bi Se Bi Te Te Bi Se Bi Te Te Bi Se Bi Te Te Bi Se Bi Te Te Bi Se Bi Te Te Bi Se Bi Te Te Bi Se Bi Te Te Bi Se Bi Te Te Bi Se Bi Te Te Bi Se Bi Te Te Bi Se Bi Te Te Bi Se Bi Te Te Bi Se Bi Te Te Bi Se Bi Te", "substrate_atoms": 60, "positions_from_the_learned_potential_A": [[2.21, 2.21, 6.93], [0.0, 0.0, 6.85], [0.0, 0.0, 9.96], [2.21, 2.21, 9.99], [2.21, 2.21, 13.1], [0.0, 0.0, 13.1], [0.0, 0.0, 16.23], [2.21, 2.21, 16.23], [2.21, 2.2, 19.38], [4.42, 22.1, 19.34], [4.42, 22.08, 22.49], [2.18, 2.19, 22.42], [2.21, 6.63, 6.93], [0.0, 4.42, 6.85], [0.0, 4.43, 9.96], [2.21, 6.63, 9.99], [2.21, 6.63, 13.1], [0.0, 4.42, 13.1], [0.0, 4.42, 16.23], [2.21, 6.63, 16.23], [2.21, 6.63, 19.37], [0.0, 4.42, 19.35], [0.0, 4.41, 22.51], [2.25, 6.63, 22.41], [2.21, 11.05, 6.93], [0.0, 8.84, 6.85], [0.0, 8.85, 9.96], [2.21, 11.05, 9.99], [2.21, 11.05, 13.1], [0.0, 8.84, 13.1], [0.0, 8.84, 16.23], [2.21, 11.05, 16.23], [2.21, 11.05, 19.37], [0.0, 8.84, 19.35], [0.0, 8.85, 22.5], [2.18, 11.06, 22.42], [2.21, 15.47, 6.93], [0.0, 13.27, 6.85], [0.0, 13.27, 9.96], [2.21, 15.47, 9.99], [2.21, 15.47, 13.1], [0.0, 13.26, 13.1], [0.0, 13.26, 16.23], [2.21, 15.47, 16.23], [2.21, 15.47, 19.37], [4.42, 13.26, 19.34], [4.42, 13.27, 22.49], [2.22, 15.48, 22.41], [2.21, 19.89, 6.93], [0.0, 17.69, 6.85], [0.0, 17.69, 9.96], [2.21, 19.89, 9.99], [2.21, 19.89, 13.1], [0.0, 17.68, 13.1], [0.0, 17.68, 16.23], [2.21, 19.89, 16.23], [2.21, 19.89, 19.37], [0.0, 17.68, 19.32], [0.01, 17.68, 22.44], [2.23, 19.88, 22.41], [1.24, 1.48, 53.63], [3.45, 0.29, 51.89], [1.24, 21.2, 50.05], [1.24, 1.59, 48.23], [3.45, 0.4, 46.49], [1.24, 21.19, 43.31], [1.24, 1.58, 41.57], [3.45, 0.36, 39.73], [1.24, 21.23, 37.89], [3.45, 20.04, 36.14], [3.45, 0.31, 32.97], [1.24, 21.22, 31.22], [1.21, 1.61, 29.4], [3.5, 0.48, 27.57], [1.22, 21.4, 25.81], [3.45, 19.9, 53.63], [1.24, 18.71, 51.89], [3.46, 17.52, 50.05], [3.45, 20.01, 48.23], [1.24, 18.81, 46.49], [3.45, 17.5, 43.31], [3.45, 19.99, 41.57], [1.24, 18.77, 39.73], [3.45, 17.55, 37.89], [1.24, 16.36, 36.14], [1.24, 18.73, 32.97], [3.45, 17.54, 31.22], [3.47, 20.06, 29.35], [1.19, 18.88, 27.54], [3.45, 17.65, 25.81], [1.24, 16.22, 53.63], [3.45, 15.03, 51.89], [1.24, 13.83, 50.05], [1.24, 16.32, 48.23], [3.45, 15.13, 46.49], [1.24, 13.82, 43.31], [1.24, 16.31, 41.57], [3.45, 15.09, 39.73], [1.24, 13.87, 37.89], [3.45, 12.67, 36.14], [3.45, 15.05, 32.97], [1.24, 13.85, 31.22], [1.21, 16.37, 29.34], [3.49, 15.14, 27.55], [1.23, 13.9, 25.81], [3.45, 12.53, 53.63], [1.24, 11.34, 51.89], [3.46, 10.15, 50.05], [3.45, 12.64, 48.23], [1.24, 11.45, 46.49], [3.45, 10.14, 43.31], [3.45, 12.63, 41.57], [1.24, 11.41, 39.73], [3.45, 10.18, 37.89], [1.24, 8.99, 36.14], [1.24, 11.36, 32.97], [3.45, 10.17, 31.22], [3.48, 12.67, 29.37], [1.22, 11.44, 27.57], [3.49, 10.24, 25.83], [1.24, 8.85, 53.63], [3.45, 7.66, 51.89], [1.24, 6.47, 50.05], [1.24, 8.96, 48.23], [3.45, 7.76, 46.49], [1.24, 6.45, 43.31], [1.24, 8.94, 41.57], [3.45, 7.72, 39.73], [1.24, 6.5, 37.89], [3.45, 5.31, 36.14], [3.45, 7.68, 32.97], [1.24, 6.49, 31.22], [1.2, 8.99, 29.44], [3.47, 7.79, 27.63], [1.19, 6.63, 25.87], [3.45, 5.17, 53.63], [1.24, 3.98, 51.89], [3.46, 2.78, 50.05], [3.45, 5.27, 48.23], [1.24, 4.08, 46.49], [3.45, 2.77, 43.31], [3.45, 5.26, 41.57], [1.24, 4.04, 39.73], [3.45, 2.82, 37.89], [1.24, 1.62, 36.14], [1.24, 4.0, 32.97], [3.45, 2.8, 31.22], [3.49, 5.29, 29.45], [1.22, 4.14, 27.6], [3.5, 3.0, 25.83]], "relaxed_positions_A": [[2.21, 2.21, 6.93], [0.0, 0.0, 6.85], [0.0, 0.0, 9.96], [2.21, 2.21, 9.99], [2.21, 2.21, 13.1], [0.0, 0.0, 13.1], [0.0, 0.0, 16.23], [2.21, 2.21, 16.23], [2.21, 2.2, 19.35], [4.42, 22.1, 19.34], [4.42, 22.08, 22.43], [2.19, 2.19, 22.46], [2.21, 6.63, 6.93], [0.0, 4.42, 6.85], [0.0, 4.43, 9.96], [2.21, 6.63, 9.99], [2.21, 6.63, 13.1], [0.0, 4.42, 13.1], [0.0, 4.42, 16.23], [2.21, 6.63, 16.23], [2.22, 6.63, 19.35], [0.0, 4.42, 19.35], [0.01, 4.41, 22.44], [2.25, 6.63, 22.44], [2.21, 11.05, 6.93], [0.0, 8.84, 6.85], [0.0, 8.85, 9.96], [2.21, 11.05, 9.99], [2.21, 11.05, 13.1], [0.0, 8.84, 13.1], [0.0, 8.84, 16.23], [2.21, 11.05, 16.23], [2.21, 11.05, 19.35], [0.0, 8.84, 19.35], [0.01, 8.85, 22.44], [2.19, 11.07, 22.46], [2.21, 15.47, 6.93], [0.0, 13.27, 6.85], [0.0, 13.27, 9.96], [2.21, 15.47, 9.99], [2.21, 15.47, 13.1], [0.0, 13.26, 13.1], [0.0, 13.26, 16.23], [2.21, 15.47, 16.23], [2.21, 15.47, 19.35], [4.42, 13.26, 19.34], [4.42, 13.27, 22.43], [2.23, 15.48, 22.46], [2.21, 19.89, 6.93], [0.0, 17.69, 6.85], [0.0, 17.69, 9.96], [2.21, 19.89, 9.99], [2.21, 19.89, 13.1], [0.0, 17.68, 13.1], [0.0, 17.68, 16.23], [2.21, 19.89, 16.23], [2.21, 19.89, 19.35], [0.0, 17.68, 19.33], [0.02, 17.68, 22.41], [2.23, 19.88, 22.46], [1.24, 1.5, 53.66], [3.45, 0.31, 51.92], [1.24, 21.21, 50.08], [1.24, 1.6, 48.26], [3.45, 0.41, 46.52], [1.23, 21.2, 43.34], [1.24, 1.59, 41.6], [3.45, 0.37, 39.75], [1.24, 21.25, 37.91], [3.45, 20.05, 36.17], [3.44, 0.33, 33.0], [1.24, 21.23, 31.25], [1.21, 1.62, 29.42], [3.5, 0.47, 27.58], [1.23, 21.38, 25.82], [3.45, 19.91, 53.66], [1.24, 18.72, 51.92], [3.45, 17.53, 50.08], [3.45, 20.02, 48.26], [1.24, 18.83, 46.52], [3.44, 17.52, 43.34], [3.45, 20.01, 41.6], [1.24, 18.79, 39.75], [3.45, 17.56, 37.91], [1.24, 16.37, 36.17], [1.23, 18.75, 33.0], [3.45, 17.55, 31.25], [3.46, 20.05, 29.37], [1.18, 18.87, 27.55], [3.43, 17.64, 25.82], [1.24, 16.23, 53.66], [3.45, 15.04, 51.92], [1.24, 13.85, 50.08], [1.24, 16.34, 48.26], [3.45, 15.14, 46.52], [1.23, 13.83, 43.34], [1.24, 16.32, 41.6], [3.45, 15.1, 39.75], [1.24, 13.88, 37.91], [3.45, 12.69, 36.17], [3.44, 15.06, 33.0], [1.24, 13.87, 31.25], [1.21, 16.36, 29.36], [3.49, 15.14, 27.56], [1.23, 13.92, 25.81], [3.45, 12.55, 53.66], [1.24, 11.36, 51.92], [3.45, 10.16, 50.08], [3.45, 12.65, 48.26], [1.24, 11.46, 46.52], [3.44, 10.15, 43.34], [3.45, 12.64, 41.6], [1.24, 11.42, 39.75], [3.45, 10.2, 37.91], [1.24, 9.0, 36.17], [1.23, 11.38, 33.0], [3.45, 10.18, 31.25], [3.47, 12.68, 29.4], [1.2, 11.45, 27.58], [3.46, 10.24, 25.84], [1.24, 8.86, 53.66], [3.45, 7.67, 51.92], [1.24, 6.48, 50.08], [1.24, 8.97, 48.26], [3.45, 7.78, 46.52], [1.23, 6.47, 43.34], [1.24, 8.96, 41.6], [3.45, 7.74, 39.75], [1.24, 6.51, 37.91], [3.45, 5.32, 36.17], [3.44, 7.7, 33.0], [1.24, 6.5, 31.25], [1.2, 8.99, 29.46], [3.47, 7.79, 27.63], [1.21, 6.62, 25.86], [3.45, 5.18, 53.66], [1.24, 3.99, 51.92], [3.45, 2.8, 50.08], [3.45, 5.29, 48.26], [1.24, 4.09, 46.52], [3.44, 2.78, 43.34], [3.45, 5.27, 41.6], [1.24, 4.05, 39.75], [3.45, 2.83, 37.91], [1.24, 1.64, 36.17], [1.23, 4.01, 33.0], [3.45, 2.82, 31.25], [3.47, 5.3, 29.46], [1.2, 4.15, 27.61], [3.46, 2.98, 25.84]], "largest_force_eV_per_A": 0.027}, "notes_on_the_results": {"warnings": ["Spin–orbit coupling may close or invert Bi₂Te₂Se's gap, so its edges may be out by a few tenths of an eV.", "The gap is broken only by edges that were corrected afterwards, with no charge allowed to follow.", "The comparison with measurements had no search of the whole zone, and took every spin–orbit shift from r²SCAN, so it doesn't test how the edges of Bi₂Te₂Se are found here."]}, "run_times": ["structure search with the learned potential PET-MAD and D3 (150 atoms): 192 s on 16 vCPUs (AMD EPYC).", "r²SCAN+rVV10 potentials and edges of a bulk crystal in our DFT code, 2 runs (2 to 5 atoms): 7 to 8 s each on 16 vCPUs (AMD EPYC, Intel Xeon).", "HSE06 band edges of a bulk crystal in our DFT code, 2 runs (2 to 5 atoms): 6 to 10 s each on 16 vCPUs (AMD EPYC).", "r²SCAN+rVV10 relaxation of a slab in our DFT code, 3 runs (60 to 150 atoms): 61 to 935 s each on 16 vCPUs (AMD EPYC, Intel Xeon).", "r²SCAN+rVV10 single point of a slab in our DFT code (150 atoms): 459 s on 60 vCPUs (Intel Xeon).", "r²SCAN+rVV10 single point of a slab in our DFT code, 2 runs (60 to 90 atoms): 63 to 189 s each on 16 vCPUs (AMD EPYC).", "HSE06 band edges of SrSe, at listed points and over the zone, in our DFT code (2 atoms): 7 s on 16 vCPUs (AMD EPYC).", "HSE06 band edges of Bi₂Te₂Se, at listed points and over the zone, in our DFT code (5 atoms): 17 s on 16 vCPUs (Intel Xeon).", "HSE06 band edges of Bi₂Te₂Se over the zone, without and with spin–orbit coupling, each started from r²SCAN, in our DFT code (5 atoms): 172 s on 16 vCPUs (Intel Xeon)."]}